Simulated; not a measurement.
{"material": "amorphous As₄₇Ge₁₁Se₂₅.₆Te₁₆.₄", "family": "chalcogenide glasses", "design": {"Ge": 11, "As": 47, "Sb": 0, "Si": 0, "Ga": 0, "chalcogens": {"Se": 61, "Te": 39}}, "nominal_atomic_percent": {"As": 47, "Ge": 11, "Se": 25.62, "Te": 16.38}, "method": "One small cell of this glass, which a learned potential quenched from the melt. r²SCAN-D3 in the DFT code relaxed the atoms without spin, in a cell whose volume the potential had set, and HSE06 was run on the result. A gap lies between a cell's highest filled and lowest empty levels at Γ. The gap without tail states leaves about four orbitals per hundred atoms out of each band. The formation energy is from the elements' crystals, with no correction. The quench is many orders of magnitude faster than any real melt's, and the glass has no hydrogen or pores, so a deposited film may be denser or lighter. This composition may crystallise or unmix when it is really melted. In tests r²SCAN-D3 lowered the potential's resting cells by 20 to 75 meV/atom, so the potential's structures are approximate.", "check_against_measurements": "None of these values has been checked against measurements.", "atoms_in_the_cell": {"As": 38, "Ge": 9, "Se": 20, "Te": 13}, "shows_crystalline_order": false, "formation_energy_ev_per_atom": 0.02, "r2scan_gap_ev": 0.964, "r2scan_gap_without_tail_states_ev": 1.432, "hse06_gap_ev": 1.337, "hse06_gap_without_tail_states_ev": 1.853, "relaxation": {"converged": true, "steps": 15, "energy_change_ev": -2.218, "largest_force_left_ev_per_angstrom": 0.056}, "structure_from_the_learned_potential": {"cubic_cell_side_angstrom": 13.425, "positions_angstrom": {"As": [[10.49, 7.419, 6.072], [3.943, 5.787, 13.349], [7.269, 4.009, 8.443], [3.287, 1.02, 5.418], [8.171, 0.612, 7.53], [7.836, 4.256, 13.089], [3.483, 11.229, 0.068], [10.395, 6.145, 0.603], [4.977, 8.827, 4.431], [5.014, 11.239, 2.07], [4.307, 5.248, 5.836], [0.939, 1.821, 5.875], [12.137, 12.251, 3.825], [10.688, 12.598, 1.81], [0.195, 6.595, 12.069], [4.411, 0.046, 12.894], [2.872, 7.564, 10.128], [0.275, 5.765, 2.154], [10.501, 3.837, 6.36], [9.534, 0.522, 5.443], [9.746, 3.884, 8.734], [3.982, 5.438, 10.873], [10.224, 10.635, 10.585], [10.283, 11.587, 5.374], [8.418, 11.121, 3.746], [7.184, 9.61, 5.371], [2.14, 9.902, 7.3], [7.501, 6.229, 7.305], [9.567, 7.127, 8.383], [4.671, 3.48, 0.578], [12.214, 5.653, 6.351], [7.204, 6.654, 12.692], [12.414, 7.521, 0.931], [0.59, 1.43, 1.433], [6.265, 6.386, 10.444], [9.564, 7.17, 11.907], [3.884, 0.189, 7.675], [1.462, 7.033, 3.991]], "Ge": [[12.628, 13.084, 0.394], [3.708, 10.648, 5.55], [1.887, 12.202, 8.161], [1.651, 3.215, 7.779], [5.476, 10.474, 12.335], [12.91, 9.87, 3.843], [1.578, 5.088, 0.031], [13.396, 11.504, 11.305], [11.972, 2.797, 1.53]], "Se": [[9.838, 1.488, 9.043], [12.395, 9.746, 10.054], [4.694, 7.545, 6.471], [6.125, 12.565, 11.419], [12.176, 4.333, 3.361], [2.154, 12.053, 10.528], [10.039, 1.491, 1.998], [5.655, 0.099, 1.546], [2.203, 5.381, 6.988], [6.695, 9.925, 0.88], [7.602, 13.365, 4.125], [2.691, 12.406, 4.264], [6.016, 3.042, 12.041], [1.596, 9.183, 2.89], [9.659, 9.455, 12.63], [11.197, 8.474, 3.008], [0.168, 10.926, 0.203], [7.002, 2.525, 6.582], [12.046, 0.043, 11.537], [1.855, 8.359, 12.133]], "Te": [[5.223, 8.864, 10.233], [11.457, 4.127, 12.732], [3.64, 2.303, 9.182], [13.163, 9.324, 6.417], [12.782, 6.249, 8.895], [3.635, 5.723, 3.319], [13.186, 0.042, 7.395], [8.8, 5.53, 5.106], [13.178, 3.597, 9.511], [5.878, 11.371, 6.837], [1.605, 2.55, 12.736], [6.759, 4.188, 2.046], [8.757, 9.611, 8.633]]}}, "structure_relaxed_by_dft": {"cubic_cell_side_angstrom": 13.425, "positions_angstrom": {"As": [[10.09, 7.391, 6.147], [4.037, 5.902, 0.013], [7.502, 3.807, 8.951], [3.445, 1.05, 5.466], [8.245, 0.482, 7.674], [7.827, 3.827, 12.588], [3.682, 11.129, 0.117], [10.343, 6.156, 0.713], [5.013, 8.901, 4.103], [5.394, 11.368, 1.911], [4.357, 5.319, 5.774], [1.145, 1.9, 5.818], [12.152, 12.424, 3.77], [10.754, 12.637, 1.708], [0.007, 6.697, 12.26], [4.604, 13.333, 12.604], [2.623, 7.501, 10.364], [0.126, 5.736, 2.139], [10.748, 3.805, 6.627], [9.44, 0.685, 5.507], [9.934, 3.743, 8.997], [3.322, 5.255, 11.13], [10.03, 10.669, 10.662], [10.25, 11.73, 5.241], [8.361, 11.386, 3.658], [7.21, 9.658, 5.134], [2.174, 9.855, 7.167], [7.275, 6.118, 8.038], [9.442, 7.207, 8.546], [4.69, 3.596, 0.786], [12.081, 5.927, 6.436], [7.349, 6.298, 12.341], [12.371, 7.573, 0.96], [0.619, 1.568, 1.535], [6.101, 6.239, 10.219], [9.747, 6.896, 11.821], [4.045, 0.121, 7.671], [1.117, 7.001, 4.076]], "Ge": [[12.7, 13.243, 0.391], [3.713, 10.628, 5.368], [2.009, 12.202, 8.052], [1.85, 3.35, 7.687], [5.603, 10.328, 12.303], [12.774, 9.999, 3.791], [1.724, 5.123, 13.096], [0.006, 11.599, 11.261], [11.908, 2.807, 1.659]], "Se": [[9.816, 1.36, 9.271], [12.246, 10.077, 9.896], [4.975, 7.633, 6.158], [6.165, 12.258, 11.025], [11.88, 4.458, 3.364], [2.216, 11.8, 10.43], [10.015, 1.438, 2.168], [5.95, 0.181, 1.156], [2.502, 5.628, 7.276], [7.021, 9.953, 0.744], [7.418, 0.106, 4.319], [2.838, 12.522, 4.163], [5.626, 2.837, 12.111], [1.473, 9.112, 2.893], [9.641, 9.202, 12.506], [10.866, 8.842, 3.179], [0.182, 11.059, 0.137], [7.068, 2.485, 6.974], [12.278, 0.241, 11.492], [1.72, 8.405, 12.39]], "Te": [[5.116, 8.698, 10.175], [11.376, 4.085, 12.848], [3.685, 2.239, 9.125], [13.128, 9.565, 6.38], [12.794, 6.278, 8.961], [3.147, 5.442, 3.462], [13.351, 0.241, 7.426], [8.846, 5.18, 5.397], [13.148, 3.561, 9.193], [5.854, 11.192, 6.8], [1.61, 2.546, 12.73], [7.168, 4.095, 1.699], [8.627, 9.712, 8.677]]}}, "run_times": ["a learned potential's quench at 0.5 K/ps in LAMMPS, 4 melts to a run, 4 runs (399 to 401 atoms): 7,235 to 7,463 s each on 4 vCPUs (AMD EPYC).", "a learned potential's quench of 6 small cells in LAMMPS (81 atoms): 299 s on 4 vCPUs (AMD EPYC).", "r²SCAN-D3 relaxation, 6 runs (80 to 82 atoms): 138 to 464 s each on 16 vCPUs (AMD EPYC, Intel Xeon).", "r²SCAN-D3 single point, 6 runs (80 to 82 atoms): 11 to 21 s each on 16 vCPUs (AMD EPYC, Intel Xeon).", "HSE06 single point, 6 runs (80 to 82 atoms): 37 to 116 s each on 16 vCPUs (AMD EPYC, Intel Xeon)."]}